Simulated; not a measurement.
{"formula": "Pd7Bi2", "space_group": "P4_2/mnm", "property": "orbital make-up of the electronic states", "method": {"name": "r²SCAN, with Löwdin's projections of the states", "program": "our DFT code", "known_error": "In our tests on 61 crystals, our DFT code and VASP agreed within 0.05 eV on a centre and 1 point on a share nine times in ten, but another choice of orbitals often changes a share by 10 to 60% of itself, and typically moves a centre by 0.1 eV, or by 0.3 for an early metal's d and 0.7 for a metal's p."}, "notes": ["Our DFT code projects the states on free atoms' orbitals, made orthogonal by Löwdin's method, and our own script averages over energy, so counts and shares are approximate.", "A shell's centre is the mean energy of the middle 80% of its filled states, over all its element's atoms, and its marks are the means around their 10% and 90% points. Its count includes its share of the bonds, so a formally empty shell has one too.", "Energies are from the Fermi level, and states are counted down to −12 eV, or −17 for Bi 6s and Bi 6p. A shell may have gaps between its marks, so its centre is a mean and needn't be a level. Weight in a distant band can pull a mark far out, and the centre too.", "Densities of states are of both spins, and are converged to about 5%, except beside narrow peaks and in dips. Those at the Fermi level are averaged over about 0.1 eV, so beside a steep edge they take in its tail.", "The rest of the states lies in shells that aren't named, such as most elements' outer s, or in no orbital, as between the atoms. Most metals' empty p shells aren't projected on, so their neighbours' counts and shares take in part of that weight.", "These states are calculated without spin–orbit coupling, which would split Bi 6p."], "structure": {"cell": {"a": 8.527, "c": 4.205}, "sites": [["Pd", "2a", 0, 0, 0], ["Pd", "4f", 0.34, 0.34, 0], ["Pd", "8i", 0.0032, 0.337, 0], ["Bi", "4g", 0.3251, 0.6749, 0]], "relaxed_in": "r²SCAN", "starting_structure": "a guess, made by putting other elements into another crystal's structure, and relaxing or resizing it with learned potentials"}, "values": {"filled_shells": {"Pd 4d": {"electrons_per_atom": 9.4, "centre_eV": -2.55, "lower_mark_eV": -4.4, "upper_mark_eV": -0.9}, "Bi 6s": {"electrons_per_atom": 1.7, "centre_eV": -11.27, "lower_mark_eV": -12.3, "upper_mark_eV": -2.9}, "Bi 6p": {"electrons_per_atom": 3.0, "centre_eV": -4.3, "lower_mark_eV": -5.9, "upper_mark_eV": -1.1}}, "states_at_the_fermi_level_per_eV_per_atom": 0.5, "mean_states_per_eV_per_atom_in_ranges_from_the_fermi_level": {"−1.5 to 0 eV": 1.3, "−0.3 to 0 eV": 0.64, "0 to 0.3 eV": 0.45, "0 to 1.5 eV": 0.36}, "shares_at_the_fermi_level_percent": {"Pd 4d": 60, "Bi 6p": 18, "Bi 6s": 6, "the rest": 16}, "states_at_the_fermi_level_per_eV_per_atom_of_its_element": {"Pd 4d": 0.39, "Bi 6s": 0.14, "Bi 6p": 0.41}}, "ground_state": {"method": "r²SCAN", "program": "our DFT code", "energy_above_hull_meV_per_atom": 3, "magnetic_order": "none"}, "notes_on_the_results": {"notes": ["Within 1.5 eV of the Fermi level the density of states, per eV and atom and averaged over about 0.1 eV, is highest (2.01) at the lower end of that range. Within 1.5 eV of the Fermi level it is lowest (0.28) at +0.80 eV."]}, "run_times": {"this_property": ["Our DFT code, r²SCAN single point with density of states (18 atoms, 144 k-points, 1,024-point k-mesh for the density of states): 2.1 min on 16 vCPUs (Intel Xeon)."]}}